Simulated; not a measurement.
{"series": "The 180° wall on (21-30), an IDB* with a kink every 2½ cells, whose step moves those kinks, in AlN with about 17% of its Al replaced, in arrangement 2", "what_changes": "the guests", "about": "These values are gathered from the members' own records, and the series may have further members that aren't given here. A pair of members is compared in the methods that have both. The methods disagree on it if two put it in opposite orders, each by more than any stated margin, and it's otherwise too close to tell if one is within that margin. Signs are counted likewise. A percentage is null where the mean size is within the margin. Agreement between methods doesn't show that they're right.", "quantities": [{"quantity": "the wall's energy, in mJ/m²", "methods_and_checks": ["Plane-wave PAW DFT at 0 K in the DFT code. The structures are r²SCAN+rVV10's, and the other methods are single points on those, scaled to their own lattices. No directly measured wall energy was found to check these against."], "members": [{"member": "B", "r²SCAN+rVV10": 315.0, "r²SCAN": 302.0, "PBEsol": 306.0, "LDA": 322.0, "HSE06": 304.0}, {"member": "Ga", "r²SCAN+rVV10": 312.0, "r²SCAN": 297.0, "PBEsol": 304.0, "LDA": 321.0, "HSE06": 299.0}, {"member": "Sc", "r²SCAN+rVV10": 245.0, "r²SCAN": 232.0, "PBEsol": 233.0, "LDA": 246.0, "HSE06": 232.0}, {"member": "Y", "r²SCAN+rVV10": 221.0, "r²SCAN": 208.0, "PBEsol": 211.0, "LDA": 225.0, "HSE06": 205.0}], "agreement": {"margin": 10.0, "all methods": {"on_each_member's_sign": {"agree": 4, "disagree": 0}, "on_each_pair's_order": {"agree": 5, "disagree": 0, "too_close_to_tell": 1}}, "r²SCAN against r²SCAN+rVV10": {"on_each_member's_sign": {"agree": 4, "disagree": 0}, "on_each_pair's_order": {"agree": 5, "disagree": 0, "too_close_to_tell": 1}, "mean_difference": -13.5, "mean_absolute_difference_as_percent_of_the_mean_size": 4.9, "mean_absolute_difference_in_changes_between_members_as_percent_of_their_mean_size": 1.7}, "PBEsol against r²SCAN+rVV10": {"on_each_member's_sign": {"agree": 4, "disagree": 0}, "on_each_pair's_order": {"agree": 5, "disagree": 0, "too_close_to_tell": 1}, "mean_difference": -9.75, "mean_absolute_difference_as_percent_of_the_mean_size": 3.6, "mean_absolute_difference_in_changes_between_members_as_percent_of_their_mean_size": 3.7}, "LDA against r²SCAN+rVV10": {"on_each_member's_sign": {"agree": 4, "disagree": 0}, "on_each_pair's_order": {"agree": 5, "disagree": 0, "too_close_to_tell": 1}, "mean_difference": 5.25, "mean_absolute_difference_as_percent_of_the_mean_size": 1.9, "mean_absolute_difference_in_changes_between_members_as_percent_of_their_mean_size": 7.7}, "HSE06 against r²SCAN+rVV10": {"on_each_member's_sign": {"agree": 4, "disagree": 0}, "on_each_pair's_order": {"agree": 5, "disagree": 0, "too_close_to_tell": 1}, "mean_difference": -13.2, "mean_absolute_difference_as_percent_of_the_mean_size": 4.8, "mean_absolute_difference_in_changes_between_members_as_percent_of_their_mean_size": 4.3}}}]}